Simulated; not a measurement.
{"title": "Diffusion of Sb through Ta₂N, as an interstitial", "series": ["Guests in Ta₂N, between the sites", "Sb in conducting nitrides, between the sites"], "method": "Plane-wave PAW DFT in our DFT code, in a neutral periodic cell of the ideal crystal, of fixed size, at 0 K, with no zero-point energy or spin–orbit coupling. The learned potential PET-OMat-S 1.0 proposed starting structures, and gives none of the values. r²SCAN relaxed them with quicker settings: a 2×2×2 k-mesh, a smearing of 0.2 eV, coarser grids, larger cores for a host's late metals, and plane waves that fade out around 390 eV. r²SCAN's energies are single points at those structures, on a 6×6×6 mesh (interpolated from a coarser one) with that cutoff at 510 eV and a search for lower electronic and magnetic states, and are extrapolated from a smearing of 0.1 eV to none. PBEsol, RPBE and optB86b-vdW gave single points on the coarse mesh, with spin only where r²SCAN has moments and with those structures stretched to each one's own lattice, and take r²SCAN's correction for the mesh. Tantalum has 13 valence electrons.", "search": "The potential found 31 forms and tried 131 paths between them. r²SCAN then made 29 relaxations, screened the saddles that could matter by single points, and made 18 climbing-image elastic bands, from bent starts. No saddle's vibrations were calculated. The search lets the guest push out a host atom that stays near, but adds no other defect to the ideal crystal. This is diffusion through the perfect lattice, while in a real film grain boundaries are often much faster.", "definitions": "The migration barrier is the highest saddle of the lowest path found on which the guest can travel without end, over the defect's lowest form. The highest saddle over the guest's own element is the solution energy plus the barrier. The guest comes from rhombohedral Sb. A relaxation volume is by how much the defect would swell the crystal at a fixed shape (which the bulk modulus also assumes), and directions are on the conventional cell's three axes.", "known_errors": "Interstitials' barriers in compounds haven't been checked against measurements. In tests, a final mesh 1.6 times as dense moved 9 barriers by 0.01 eV on average (0.4% of their size, and 0.03 eV at most), and 21 vacancies' formation energies by 0.03 eV on average (1.4% of their size, and 0.13 eV at most). Cells of twice the size moved 14 barriers by 0.09 eV on average (3.0% of their size, and 0.39 eV at most), and 12 vacancies' formation energies by 0.07 eV on average (2.3% of their size, and 0.29 eV at most). VASP in our DFT code's place moved 7 barriers by 0.01 eV on average (0.3% of their size, and 0.02 eV at most), and 4 vacancies' formation energies by 0.01 eV on average (0.3% of their size, and 0.02 eV at most). The search can miss a lower path or form. Of 53 routes that a test searched again, twice as hard and with other potentials, 4 ended with a saddle or a resting form over 0.1 eV lower, and 2 with one that much higher, by up to 23% of the barrier. ", "host": {"name": "Ta₂N", "structure": "ε-Fe₂N type, a hexagonal metal with half its octahedral holes filled", "space_group": "P-31m (162)", "r²SCAN lattice constants, Å": [5.29, 5.29, 4.931], "r²SCAN bulk modulus, GPa": 298, "supercell": "108 sites, at least 11.67 Å from their images", "formation energy, eV per atom": {"r²SCAN": -1.03, "PBEsol": -1.06, "RPBE": -0.78, "optB86b-vdW": -1.03}, "r²SCAN mean Bader charges, e": {"Ta": 0.93, "N": -1.86}, "r²SCAN chemical potentials, in eV from the pure elements'": {"Ta-rich": {"Ta": 0.0, "N": -3.09}, "N-rich": {"Ta": -1.54, "N": 0.0}}}, "values": {"migration barrier, eV": {"r²SCAN": 1.39, "PBEsol": 1.22, "RPBE": 1.21, "optB86b-vdW": 1.18}, "solution energy, eV": {"r²SCAN": 9.03, "PBEsol": 8.91, "RPBE": 8.8, "optB86b-vdW": 8.76}, "highest saddle over the guest's own element, eV": {"r²SCAN": 10.42, "PBEsol": 10.13, "RPBE": 10.01, "optB86b-vdW": 9.94}, "directions": "That barrier is for travel within the (0 0 1) plane or any equivalent.", "migration barrier in all three dimensions, eV": {"r²SCAN": 2.93, "PBEsol": 2.87, "RPBE": 2.6, "optB86b-vdW": 2.76}, "agreement": "r²SCAN, PBEsol, RPBE and optB86b-vdW put the migration barrier from 1.18 to 1.39 eV, a spread of 15% of r²SCAN's value."}, "rates": {"about": "Each is log₁₀ of a rate in s⁻¹, as ν exp(−E/kT) with that functional's energy. ν is 2.5 THz, the frequency in a sine-shaped well of the limiting hop's r²SCAN height, length and mass. That leaves out the entropy and the number of equivalent hops, which can add two or more decades, and an error of 0.1 eV is 0.75 decades at 400 °C.", "one interstitial's passages over the highest saddle": {"100 °C": {"r²SCAN": -6.4, "PBEsol": -4.1, "RPBE": -3.9, "optB86b-vdW": -3.5}, "400 °C": {"r²SCAN": 2.0, "PBEsol": 3.3, "RPBE": 3.4, "optB86b-vdW": 3.6}, "800 °C": {"r²SCAN": 5.9, "PBEsol": 6.7, "RPBE": 6.7, "optB86b-vdW": 6.9}}}, "the lowest form, in r²SCAN": {"form": "The guest lies off the sites, 0.77 Å from the nearest. Empty or shared sites: N (0.8 Å from the guest), Ta (1.8 Å from the guest), Ta (1.8 Å from the guest), Ta (1.8 Å from the guest). An atom of Ta (2.5 Å from the guest) lies off the sites, 2.09 Å from an atom of N. An atom of Ta (2.5 Å from the guest) lies off the sites, 2.09 Å from an atom of N. An atom of Ta (2.5 Å from the guest) lies off the sites, 2.09 Å from an atom of N. An atom of N (3.2 Å from the guest) lies off the sites, 2.16 Å from an atom of Ta.", "guest's nearest atoms' distances, Å": {"Ta": [2.5, 2.5, 2.5, 2.7, 2.7, 2.7], "N": [3.17]}, "guest's Bader charge, e": -0.96, "guest's Bader volume, Å³": 20.9, "guest's moment, μB": 0.0, "relaxation volume, Å³": 27.8, "atoms around the guest (x y z from it, Å)": "Ta 1.47 1.88 0.76; Ta -2.36 0.33 0.76; Ta 0.90 -2.21 0.75; Ta -0.97 1.54 -2.00; Ta -0.85 -1.61 -2.00; Ta 1.82 0.07 -2.00; N 0.00 0.00 -3.17; N -2.75 1.64 -0.83; N 2.79 1.56 -0.83; N -0.04 -3.20 -0.83; Ta -0.86 1.54 2.90; Ta -0.90 -1.52 2.90; Ta 1.76 -0.02 2.90"}, "the highest saddle, in r²SCAN": {"on a hop in which": "the guest moves 1.59 Å", "guest's nearest atoms' distances, Å": {"Ta": [2.4, 2.4, 2.71, 2.71, 2.71, 2.71], "N": [2.81, 2.81, 2.97, 2.97, 2.97, 2.97]}, "guest's Bader charge, e": -0.69, "guest's Bader volume, Å³": 18.6, "guest's moment, μB": 0.0, "relaxation volume, Å³": 24.3, "atoms around the guest (x y z from it, Å)": "Ta 1.58 0.00 -1.81; Ta -1.58 0.00 1.81; Ta -1.86 1.52 -1.25; Ta -1.86 -1.52 -1.25; Ta 1.86 1.52 1.25; Ta 1.86 -1.52 1.25; N 2.81 0.00 0.00; N -2.81 0.00 0.00; N 0.05 1.52 -2.55; N 0.05 -1.52 -2.55; N -0.05 1.52 2.55; N -0.05 -1.52 2.55; Ta 0.87 2.99 -1.25; Ta 0.87 -2.99 -1.25; Ta -0.87 -2.99 1.25; Ta -0.87 2.99 1.25"}, "path": {"about": "Energies here are r²SCAN's with the quicker settings, over form A, which is the lowest with the final ones. These hops can be repeated without end, and each round advances the guest by 2.65 Å along [0 1 0] on average.", "forms": {"A": {"energy, eV": 0.0, "form": "The guest lies off the sites, 0.77 Å from the nearest. Empty or shared sites: N (0.8 Å from the guest), Ta (1.8 Å from the guest), Ta (1.8 Å from the guest), Ta (1.8 Å from the guest). An atom of Ta (2.5 Å from the guest) lies off the sites, 2.09 Å from an atom of N. An atom of Ta (2.5 Å from the guest) lies off the sites, 2.09 Å from an atom of N. An atom of Ta (2.5 Å from the guest) lies off the sites, 2.09 Å from an atom of N. An atom of N (3.2 Å from the guest) lies off the sites, 2.16 Å from an atom of Ta."}, "B": {"energy, eV": 1.04, "form": "The guest lies off the sites, 1.7 Å from the nearest. Empty or shared sites: Ta (1.7 Å from the guest), Ta (1.7 Å from the guest). An atom of Ta (2.4 Å from the guest) lies off the sites, 2.13 Å from an atom of N. An atom of Ta (2.4 Å from the guest) lies off the sites, 2.13 Å from an atom of N."}}, "hops": [{"from": "B", "to": "B", "in which": "the guest moves 1.59 Å", "top, eV": 1.43}, {"from": "B", "to": "B", "in which": "the guest moves 1.27 Å", "top, eV": 1.3}]}, "run_times": ["r²SCAN relaxation of the perfect supercell, in our DFT code (108 atoms): 62 s on 16 vCPUs (AMD EPYC).", "r²SCAN single points at the full cutoff, on the fine mesh with a search for lower electronic states, and on the coarse mesh, in our DFT code (108 atoms): 356 s on 32 vCPUs (AMD EPYC).", "single points in PBEsol, RPBE, optB86b-vdW, in our DFT code (108 atoms): 112 s on 8 vCPUs (AMD EPYC).", "relaxations of a reference crystal or molecule in each functional, in our DFT code, 8 runs (1 to 9 atoms): 5 to 60 s each on 8 vCPUs (AMD EPYC).", "a search for forms and paths with the learned potential PET-OMat-S 1.0, which only proposes structures (109 atoms): 1,940 s on 8 vCPUs (AMD EPYC).", "a stretch of the search for the lowest path, which is many r²SCAN relaxations and elastic bands, in our DFT code (109 atoms): 430 s on one H100.", "r²SCAN single points at the full cutoff, on the fine mesh with a search for lower electronic states, and on the coarse mesh, in our DFT code, 4 runs (109 atoms): 35 to 38 s each on one H100.", "single points in PBEsol, RPBE, optB86b-vdW, in our DFT code (109 atoms): 30 s on one H100."]}